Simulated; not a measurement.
{"subject": "Segregation of Sn to the Σ11 (113)[1-10] symmetric tilt boundary of Rh (fcc)", "series": ["Guests at the Σ11 (113)[1-10] symmetric tilt boundary of Rh (fcc), in which the guest changes", "Sn at the grain boundaries of Rh (fcc), in which the boundary changes", "Sn at the Σ11 (113)[1-10] symmetric tilt boundary of fcc metals, in which the host changes"], "method": "Plane-wave PAW r²SCAN, at a cutoff of 450 eV, with no spin–orbit coupling, zero-point energy or entropy. The periodic cell has 168 sites and one guest for every 0.84 nm² of the boundary, 8.9 Å from its images. Its size is fixed, and its second boundary, whose atoms are held, is 13.9 Å away. The learned potential PET-MAD proposed forms at the boundary from 19 starts. r²SCAN relaxed 4 of those forms, mostly the likeliest to be lowest. The perfect crystal, in a cell of 108 sites, was searched likewise. The starts had the guest both on sites and in holes, and an atom that it replaces goes to the perfect crystal. A guest beside a vacancy wasn't tried, and a large one may lie lower there. Relaxations ran to 0.015 eV/Å, looser than the program's default, on 5 k-points with a Gaussian smearing of 0.25 eV. Each energy is a single point on 24 k-points, at a smearing of 0.15 eV, with a search for lower electronic states, extrapolated to no smearing. In those the program solves a few k-points and interpolates to the rest, which isn't its default, and the search's trials take a coarser mesh. The other cells' meshes are about as dense. The other methods are such single points on r²SCAN's lowest structures, scaled to their own volume of Rh: PBEsol (360 eV, lengths × 0.9943) and RPBE (360 eV, lengths × 1.0142). Neighbours are an element's atoms up to 1.25 times as far as its nearest. A segregation energy is a form's energy less that of the guest's lowest form in the perfect crystal, so a negative one means that the boundary binds it. Whether the guest would dissolve or precipitate isn't tested.", "known_errors": "In our tests on 14 cases in metals, twice the area moved the lowest segregation energy by 0.04 eV on average (6% of the mean size, and at most 0.20 eV), and the change in the work of separation by 0.05 eV on average (5% of the mean size, and at most 0.39 eV). Harder searches on other potentials found a form over 0.05 eV lower, in the bulk or at the boundary, in none of 40 random cases, and on the faces in 1 of 40.", "lab_check": "This sort missed its lab check, of segregation energies in metals. Differences between guests' enthalpies in one metal were off by 0.43 eV, or 139% of their measured size. The median of three of our higher-energy boundaries stood for a polycrystal. Ours is the lowest site's energy at 0 K, while a measurement is made hot, and averages over many sites.", "clean_boundary": {"method": "r²SCAN", "crystal": "fcc", "sigma": 11, "disorientation_deg": 50.48, "energy_J_m2": 0.515, "excess_volume_A": 0.12, "work_of_separation_J_m2": 4.86, "roomiest_hole_radius_A": 2.05, "roomiest_hole_radius_in_the_bulk_A": 1.9, "repeat_in_coincidence_cells": 1, "found_by": "A search of 3,020 trials on interatomic potentials, ranked by the learned PET-MAD, varied the grains' slide, the boundary's number of atoms and its repeat, at the crystal's composition. r²SCAN relaxed the lowest candidates, and this is the lowest of those that ended soundly, or the simplest that ties with it."}, "in_the_perfect_crystal": [{"form": "in place of Rh", "r²SCAN": {"site_without_the_guest": {"neighbours": "12 Rh at a mean 2.69 Å", "Voronoi_volume_A3": 13.7}, "guest_to_neighbours_A": {"Rh": [2.73, 2.73, 2.73, 2.73, 2.73, 2.73, 2.73, 2.73, 2.73, 2.73, 2.73, 2.73]}, "guest_Voronoi_volume_A3": 14.4, "largest_move_of_the_host_A": 0.04, "guest_Bader_charge_e": 0.91}}], "at_the_boundary": [{"form": "in place of Rh, on the plane (the roomiest site)", "such_places_per_nm2": 8.35, "r²SCAN": {"site_without_the_guest": {"neighbours": "12 Rh at a mean 2.73 Å", "Voronoi_volume_A3": 14.5}, "guest_to_neighbours_A": {"Rh": [2.73, 2.73, 2.74, 2.74, 2.75, 2.75, 2.75, 2.76, 2.82, 2.82, 2.82, 2.82]}, "guest_Voronoi_volume_A3": 15.3, "largest_move_of_the_host_A": 0.06, "guest_Bader_charge_e": 0.86, "segregation_energy_eV": -0.29}}, {"form": "in place of Rh, 1.3 Å from the plane", "such_places_per_nm2": 16.7, "r²SCAN": {"site_without_the_guest": {"neighbours": "11 Rh at a mean 2.67 Å", "Voronoi_volume_A3": 14.1}, "guest_to_neighbours_A": {"Rh": [2.56, 2.7, 2.7, 2.71, 2.72, 2.72, 2.74, 2.74, 2.77, 2.78, 2.78]}, "guest_Voronoi_volume_A3": 14.9, "largest_move_of_the_host_A": 0.07, "guest_Bader_charge_e": 0.89, "segregation_energy_eV": -0.22}}, {"form": "in place of Rh, 2.3 Å from the plane", "such_places_per_nm2": 16.7, "r²SCAN": {"site_without_the_guest": {"neighbours": "12 Rh at a mean 2.69 Å", "Voronoi_volume_A3": 13.8}, "guest_to_neighbours_A": {"Rh": [2.69, 2.7, 2.7, 2.73, 2.73, 2.74, 2.74, 2.76, 2.76, 2.77, 2.77, 2.77]}, "guest_Voronoi_volume_A3": 14.5, "largest_move_of_the_host_A": 0.07, "guest_Bader_charge_e": 0.9, "segregation_energy_eV": 0.03}}, {"form": "in place of Rh, 3.5 Å from the plane (the tightest site)", "such_places_per_nm2": 16.7, "r²SCAN": {"site_without_the_guest": {"neighbours": "12 Rh at a mean 2.68 Å", "Voronoi_volume_A3": 13.6}, "guest_to_neighbours_A": {"Rh": [2.71, 2.71, 2.72, 2.72, 2.73, 2.73, 2.73, 2.73, 2.73, 2.74, 2.74, 2.75]}, "guest_Voronoi_volume_A3": 14.4, "largest_move_of_the_host_A": 0.06, "guest_Bader_charge_e": 0.91, "segregation_energy_eV": 0.05}}], "lowest_form": {"segregation_energy_eV": {"r²SCAN": -0.29, "PBEsol": -0.32, "RPBE": -0.27}, "agreement": "The methods agree on the sign. In r²SCAN, PBEsol and RPBE the boundary binds the guest. They span 0.05 eV, or 16% of the largest."}, "cohesion": {"method": "The cell is parted at the weakest cut that was found for the clean boundary (others may be as weak) by 13 Å of vacuum, with a dipole correction, and relaxed. The change in the work of separation is the guest's energy on the faces less that in its lowest form at the boundary (Rice and Wang's measure), so a positive one strengthens it and a negative one embrittles it. This is ideal brittle parting, with no plasticity, and it matters only as far as the guest gathers there. r²SCAN relaxed 2 of the potential's forms on the faces.", "lab_check": "This sort passed its lab check, of the sign of a guest's effect on cohesion in metals. Most of those measurements are loose, and the size of the change is unchecked.", "with_the_guest_in_its_lowest_form_on_or_just_under_either_face": {"form": "added, 1.3 Å beyond the outermost plane of a face", "r²SCAN": {"guest_to_neighbours_A": {"Rh": [2.7, 2.7, 2.73, 2.73, 2.74]}, "largest_move_of_the_host_A": 0.09, "guest_Bader_charge_e": 0.5, "change_in_work_function_eV": -0.03, "segregation_energy_eV": -1.62}, "change_in_work_of_separation_eV_per_guest": {"r²SCAN": -1.33, "PBEsol": -1.43, "RPBE": -1.21}, "at_this_coverage": {"r²SCAN": {"J_m2": -0.25, "percent_of_the_clean_work": -5.2}}, "agreement": "The methods agree on the sign. In r²SCAN, PBEsol and RPBE it lowers the work of separation of the boundary. They span 0.22 eV, or 15% of the largest."}, "with_the_guest_left_where_that_cut_finds_it": {"form": "in place of Rh, 0.3 Å beyond the outermost plane of a face", "r²SCAN": {"site_without_the_guest": {"neighbours": "7 Rh at a mean 2.63 Å"}, "guest_off_that_site_A": 0.32, "guest_to_neighbours_A": {"Rh": [2.74, 2.74, 2.75, 2.79, 2.79, 2.82, 2.82]}, "largest_move_of_the_host_A": 0.07, "guest_Bader_charge_e": 0.54, "change_in_work_function_eV": -0.07, "segregation_energy_eV": -1.62}, "change_in_work_of_separation_eV_per_guest": {"r²SCAN": -1.33, "PBEsol": -1.45, "RPBE": -1.2}, "at_this_coverage": {"r²SCAN": {"J_m2": -0.25, "percent_of_the_clean_work": -5.2}}, "agreement": "The methods agree on the sign. In r²SCAN, PBEsol and RPBE it lowers the work of this parting, which isn't the easiest. They span 0.25 eV, or 17% of the largest."}}, "structure": {"about": "The lowest form at the boundary, relaxed in r²SCAN, in Å, from the guest outwards. The boundary is normal to z.", "cell": [[9.406, 4.457, 0.0], [0.0, 8.913, 0.0], [0.0, 0.0, 27.75]], "atoms": "Sn 0.00 0.00 0.00; Rh 0.00 -2.41 -1.28; Rh 0.00 -2.41 1.28; Rh 2.74 0.08 0.00; Rh -2.74 0.08 0.00; Rh -1.36 -0.35 2.37; Rh -1.36 -0.35 -2.37; Rh 1.37 -0.35 2.37; Rh 1.37 -0.35 -2.37; Rh -1.35 2.12 -1.28; Rh 1.35 2.12 1.28; Rh -1.35 2.12 1.28; Rh 1.35 2.12 -1.28; Rh -2.68 -2.36 -1.27; Rh 2.68 -2.36 -1.27; Rh 2.68 -2.36 1.27; Rh -2.68 -2.36 1.27; Rh 0.00 1.67 3.51; Rh 0.00 1.67 -3.51; Rh -1.35 -4.39 0.00; Rh -4.03 -0.34 2.34; Rh -4.03 -0.34 -2.34; Rh 4.03 -0.34 -2.34; Rh 4.03 -0.34 2.34; Rh -1.34 -2.78 -3.52; Rh -1.34 -2.78 3.52; Rh 1.34 -2.78 -3.52; Rh 1.34 -2.78 3.52; Rh 1.35 4.52 0.00; Rh 4.03 2.10 1.27; Rh 0.00 -0.75 -4.66; Rh -4.03 2.10 -1.27; Rh -4.03 2.10 1.27; Rh 4.03 2.10 -1.27; Rh 0.00 -0.75 4.66; Rh 0.00 4.09 -2.36; Rh 0.00 4.09 2.36; Rh -2.69 1.68 -3.51; Rh -2.69 1.68 3.51; Rh 2.69 1.68 3.51; Rh 2.69 1.68 -3.51; Rh -2.70 -0.75 -4.67; Rh 2.70 -0.75 -4.67; Rh -2.70 -0.75 4.67; Rh 2.70 -0.75 4.67; Rh 2.70 4.13 -2.35; Rh 2.70 4.13 2.34; Rh -4.02 -4.39 0.00; Rh -2.69 -4.79 2.34; Rh -2.69 -4.79 -2.35; Rh -4.03 -2.78 -3.51; Rh -4.03 -2.78 3.51; Rh 4.01 4.52 0.00; Rh -1.34 1.27 -5.80; Rh 1.35 1.27 -5.80; Rh -1.34 1.28 5.80; Rh 1.35 1.28 5.80; Rh -1.35 3.71 4.66; Rh -1.35 3.71 -4.66; Rh 1.35 3.71 4.66; Rh 1.35 3.71 -4.66; Rh 0.00 -3.18 -5.80; Rh 0.00 -3.18 5.80; Rh -2.69 -3.18 -5.81; Rh -2.69 -3.18 5.81; Rh 2.69 -3.18 -5.81; Rh 2.69 -3.18 5.81; Rh -1.34 -1.16 -6.95; Rh 1.34 -1.16 -6.95; Rh -1.34 -1.16 6.95; Rh 1.34 -1.16 6.95; Rh -4.03 1.28 -5.80; Rh -4.03 1.28 5.80; Rh 4.04 1.28 -5.80; Rh 4.03 1.28 5.80; Rh 4.03 3.71 4.66; Rh 4.03 3.71 -4.66; Rh 0.00 3.30 -6.94; Rh 0.00 3.30 6.95; Rh -4.03 -5.21 -4.66; Rh -4.03 -5.21 4.66; Rh -4.03 -1.16 -6.94; Rh -4.03 -1.16 6.94; Rh 4.03 -1.16 -6.94; Rh 4.03 -1.16 6.94; Rh 4.03 6.13 -3.51; Rh 4.03 6.13 3.51; Rh 0.00 0.87 -8.09; Rh 0.00 0.87 8.09; Rh 2.69 3.30 -6.95; Rh 2.69 3.30 6.95; Rh -2.69 0.87 -8.09; Rh 2.69 0.87 -8.09; Rh -2.69 0.87 8.09; Rh 2.69 0.87 8.09; Rh -1.34 -3.59 -8.09; Rh 1.34 -3.59 -8.09; Rh 1.34 -3.59 8.09; Rh -1.34 -3.59 8.09; Rh -2.69 -5.61 -6.95; Rh -2.69 -5.61 6.95; Rh 0.00 -1.57 -9.23; Rh 0.00 -1.57 9.24; Rh -4.03 -3.59 -8.09; Rh -4.03 -3.59 8.09; Rh -2.69 -1.57 -9.24; Rh -2.69 -1.57 9.24; Rh 2.69 -1.57 -9.24; Rh 2.69 -1.57 9.24; Rh -1.34 2.89 -9.23; Rh 1.35 2.89 -9.23; Rh -1.34 2.89 9.23; Rh 1.35 2.89 9.23; Rh -1.34 0.47 -10.37; Rh 1.35 0.47 -10.37; Rh -1.34 0.47 10.37; Rh 1.35 0.47 10.37; Rh 4.03 2.89 -9.23; Rh 4.03 2.89 9.24; Rh 4.03 5.32 -8.09; Rh 4.03 5.32 8.09; Rh 0.00 -3.99 -10.37; Rh 0.00 -3.99 10.37; Rh -4.03 0.47 -10.37; Rh -4.03 0.47 10.37; Rh 4.03 0.47 -10.37; Rh 4.03 0.47 10.37; Rh -2.69 -3.99 -10.37; Rh -2.69 -3.99 10.37; Rh -4.03 -6.02 -9.23; Rh -4.03 -6.02 9.23; Rh 2.69 4.92 -10.37; Rh 2.69 4.92 10.37; Rh -1.34 -1.97 -11.55; Rh 1.35 -1.97 -11.55; Rh -1.34 -1.97 11.55; Rh 1.34 -1.97 11.55; Rh 0.00 2.49 -11.55; Rh 0.00 2.49 11.55; Rh -2.69 2.49 -11.55; Rh 2.69 2.49 -11.55; Rh -2.69 2.48 11.55; Rh 2.69 2.48 11.55; Rh -4.03 -1.97 -11.55; Rh 4.03 -1.97 -11.55; Rh -4.03 -1.97 11.55; Rh 4.03 -1.97 11.55; Rh 0.00 0.05 -12.61; Rh 0.00 0.05 12.61; Rh -2.68 0.05 -12.61; Rh 2.69 0.05 -12.61; Rh -2.68 0.05 12.61; Rh 2.69 0.05 12.61; Rh -1.34 -4.41 -12.61; Rh -1.34 -4.41 12.61; Rh 1.35 4.50 -12.61; Rh 1.35 4.50 12.61; Rh -4.03 -4.41 -12.61; Rh -4.03 -4.41 12.61; Rh 4.03 4.50 -12.61; Rh 4.03 4.50 12.61; Rh 0.00 -2.38 -13.87; Rh -1.34 2.08 -13.87; Rh 1.35 2.08 -13.87; Rh -2.68 -2.38 -13.87; Rh 2.69 -2.38 -13.87; Rh -4.03 2.07 -13.87; Rh 4.03 2.08 -13.87"}, "run_times": ["relaxations with the learned potential PET-MAD, which propose the guest's sites, 3 runs (108 to 168 atoms): 90 to 250 s each on 16 vCPUs (AMD EPYC).", "r²SCAN relaxation, 4 runs (108 to 109 atoms): 100 to 430 s each on 8 vCPUs (AMD EPYC).", "r²SCAN single point, with a search for lower electronic states, in the DFT code, 7 runs (108 to 168 atoms): 31 to 289 s each on one H200.", "PBEsol stresses of the perfect crystal, for its lattice, in the DFT code (1 atoms): 6 s on 16 vCPUs (AMD EPYC).", "PBEsol single point, with a search for lower electronic states, in the DFT code, 2 runs (108 atoms): 144 to 252 s each on 8 vCPUs (AMD EPYC).", "RPBE stresses of the perfect crystal, for its lattice, in the DFT code (1 atoms): 5 s on 16 vCPUs (AMD EPYC).", "RPBE single point, with a search for lower electronic states, in the DFT code, 2 runs (108 atoms): 247 to 410 s each on 8 vCPUs (AMD EPYC).", "r²SCAN relaxation, 5 runs (168 to 169 atoms): 14 to 24 s each on one H200.", "r²SCAN relaxation, 4 runs (168 atoms): 201 to 279 s each on 16 vCPUs (AMD EPYC, Intel Xeon).", "r²SCAN single point, with a search for lower electronic states, in the DFT code, 3 runs (168 to 169 atoms): 72 to 263 s each on one H100.", "PBEsol single point, with a search for lower electronic states, in the DFT code, 2 runs (168 atoms): 33 to 36 s each on one H100.", "RPBE single point, with a search for lower electronic states, in the DFT code, 3 runs (168 to 169 atoms): 44 to 59 s each on one H200.", "RPBE single point, with a search for lower electronic states, in the DFT code, 2 runs (168 atoms): 42 to 52 s each on one H100.", "r²SCAN relaxation (168 atoms): 22 s on one H100.", "PBEsol single point, with a search for lower electronic states, in the DFT code, 3 runs (168 to 169 atoms): 37 to 44 s each on one H200."]}